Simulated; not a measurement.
{"material": "Fm-3m Ag(111) on P6₃/mmc BaNiO₃(10-10)", "family": "metals on semiconductors and insulators", "design": {"substrate": "BaNiO3", "film": "Ag", "fit": 1}, "method": "One abrupt interface between two stoichiometric slabs in vacuum, at 0 K, with the film strained to the substrate. Indices are on the axes of each space group's standard setting. Each crystal was relaxed beforehand in r²SCAN+rVV10 in VASP. The learned potential PET-MAD ranked its faces and endings, and with D3 chose the arrangement, and but for magnetic metals and some other magnets set the film's thinning and inner displacements and each slab's far face, which DFT holds as they are. r²SCAN+rVV10 in our DFT code (PAW, 480 eV, dipole correction) relaxed up to 6 Å on each side of the interface, and the same atoms of each slab alone, for up to three pairs of endings. The values are those of the pair with the highest work of separation less the cost of its two cuts, which is the potential's less what the bare slabs gain in DFT. Band edges are those of the unstrained bulk crystals in HSE06, plus any spin–orbit shift from r²SCAN in VASP, lined up by the atoms' potentials in each slab's middle, and followed to the interface along any field there.", "check_against_measurements": {"summary": "The barriers were compared with published measurements on 249 pairs, whatever face was measured and with a pair's two barriers related by its measured gap, and were 0.45 eV off for electrons and 0.53 for holes (root mean square), with the largest misses on wide gaps. Their differences between two substrates under one metal beat predicting none, though for electrons only narrowly without the gaps of over 5 eV, but those between two metals on one substrate didn't: they were 0.44 eV off against 0.38, though 70% of those measured at 0.2 eV or more had the right sign. The works were compared with those of 62 pairs, mostly from liquid drops on ceramics or glass and then raised by 28% (the median by which the solid metals' calculated surface energies exceed their liquids' measured surface tensions), and were 0.76 J/m² too high on average, most of all on nitrides, SiC and diamond, and their differences were worse than predicting none (1.04 against 0.54 J/m²). The dipole is unchecked. Where two metals' barriers were calculated to differ by 0.65 eV or more, the measured difference was typically a third of that, so a ranking of metals is the calculation's, and may not hold in real contacts. The 25 electron barriers that were calculated at 0.6 eV or less, with 1.5 eV or more for holes, were 0.5 eV too low on average. About a fifth of the library was added after this comparison: most of its magnets, ordered alloys and semimetals, every crystal of over 24 atoms, and those with Pr, Nd or a noble gas. Eleven electron barriers with those metals, seven of them Cr's, were then 0.77 eV off, or 0.43 without Cr on BN, which was 2.2 eV too low. Three more were stopped unfinished.", "properties": {"electron barrier": {"bar": "missed, with an error in a change of substrate of 0.63 eV, against a bar of 0.40 and 1.31 for predicting no change", "least_change_taken_as_resolved": "0.65 eV"}, "hole barrier": {"bar": "missed, with an error in a change of substrate of 0.80 eV, against a bar of 0.40 and 1.71 for predicting no change", "least_change_taken_as_resolved": "0.8 eV"}}, "failed": {"a barrier's change between two metals on one substrate": "an error of 0.44 eV, against a bar of 0.40 and 0.38 for predicting no change", "work of separation": "an error in a change of 1.04 J/m², against a bar of 0.45 and 0.54 for predicting no change"}}, "warnings": ["Nothing tests how far the two crystals would react in time, or whether this interface could be grown. Other faces, endings or oxygen contents can give very different values."], "caution": "Some of these results are doubtful; see the notes after them.", "substrate": {"formula": "BaNiO3", "space_group": "P6_3/mmc", "lattice_lengths_A": [5.616, 5.616, 4.764], "face": "(10-10)", "cells_in_the_ending": 1, "outer_planes_before_relaxing": "BaO, O₂ at 0.9 Å, Ni₂ at 1.6 Å, O₂ at 2.3 Å", "on_the_relaxed_bare_face": "each element's outermost atom lies at a depth of 0.0 Å for O, 0.0 Å for Ba and 1.4 Å for Ni", "hse06_gap_eV": 3.2, "r2scan_rvv10_gap_without_spin_orbit_coupling_eV": 1.62, "spin_orbit_coupling_included": true, "bare_ionisation_energy_eV": 5.3, "bare_electron_affinity_eV": 2.1}, "film": {"formula": "Ag", "space_group": "Fm-3m", "lattice_lengths_A": [4.083, 4.083, 4.083], "face": "(111)", "cells_in_the_ending": 1, "outer_planes_before_relaxing": "Ag, Ag at 2.4 Å", "note": "The lattice lengths are the unstrained crystal's, and the bare levels the strained film's.", "bare_work_function_eV": 4.63}, "fit": "4 cells of Ag(111) on 1 of BaNiO₃(10-10), with [1-21] along [0001], in 26.7 Å² and 70 atoms; the film is strained by −2.7% and −4.7% in the plane and +3.1% along its normal", "values": {"electron_barrier_eV": 0.49, "hole_barrier_eV": 2.7, "work_of_separation_J_per_m2": 0.56, "shortest_distance_across_A": 2.38, "interface_dipole_eV": 2.03}, "standard_errors": {}, "definitions": {"electron_barrier_eV": "The substrate's conduction edge less the Fermi level.", "hole_barrier_eV": "The Fermi level less the substrate's valence edge.", "work_of_separation_J_per_m2": "The energy to part the interface into two relaxed slabs, with the film still strained.", "shortest_distance_across_A": "The shortest distance between an atom of the substrate and one of the film.", "interface_dipole_eV": "How far joining raises the film's levels against the substrate's, from where a common vacuum level puts them."}, "search": ["the learned potential PET-MAD, with D3's dispersion, relaxed 32 placings, and has a work of separation of 0.77 J/m² for this one", "BaNiO₃ ends, before relaxing and in one cell of its face, in BaO, O₂ at 0.9 Å, Ni₂ at 1.6 Å, O₂ at 2.3 Å"], "other_endings": [], "bonding": "shortest distance across 2.38 Å (Ag–O, the film's atom first); contacts within 1.17 times their covalent radii and 0.7 Å of both atoms' shortest: Ag–O 3.7 per nm² at 2.38 Å, Ag–Ba 3.7 per nm² at 3.06 Å", "structure": {"cell_A": [[4.764, 0.0, 0.0], [0.0, 5.616, 0.0], [0.0, 0.0, 48.0]], "symbols": "Ba O O O Ni Ni O O O Ba Ba O O O Ni Ni O O O Ba Ba O O O Ni Ni O O O Ba Ba O O O Ni Ni O O O Ba Ba O O O Ni Ni O O O Ba Ag Ag Ag Ag Ag Ag Ag Ag Ag Ag Ag Ag Ag Ag Ag Ag Ag Ag Ag Ag", "substrate_atoms": 50, "positions_from_the_learned_potential_A": [[3.57, 2.81, 6.71], [3.57, 0.0, 6.7], [1.19, 4.34, 7.43], [1.19, 1.27, 7.43], [2.38, 0.0, 8.11], [0.01, 0.0, 8.11], [3.58, 1.26, 8.84], [3.58, 4.36, 8.84], [1.2, 0.0, 9.58], [1.19, 2.81, 9.82], [3.57, 5.62, 11.42], [3.57, 2.81, 11.6], [1.19, 1.56, 12.32], [1.19, 4.06, 12.32], [2.38, 2.81, 13.04], [0.0, 2.81, 13.04], [3.57, 4.06, 13.76], [3.57, 1.56, 13.76], [1.19, 2.81, 14.48], [1.19, 0.0, 14.66], [3.57, 2.81, 16.28], [3.57, 5.62, 16.46], [1.19, 4.37, 17.18], [1.19, 1.25, 17.18], [2.38, 5.62, 17.9], [0.0, 5.62, 17.9], [3.57, 1.25, 18.62], [3.57, 4.37, 18.62], [1.19, 5.62, 19.34], [1.19, 2.81, 19.52], [3.57, 5.62, 21.14], [3.57, 2.81, 21.32], [1.19, 1.56, 22.04], [1.19, 4.06, 22.04], [2.38, 2.81, 22.76], [0.0, 2.81, 22.76], [3.57, 4.06, 23.48], [3.57, 1.56, 23.48], [1.19, 2.81, 24.21], [1.17, 5.61, 24.4], [3.56, 2.81, 25.94], [3.54, 5.61, 26.27], [1.16, 4.38, 26.94], [1.16, 1.23, 26.94], [2.36, 5.61, 27.72], [4.72, 5.61, 27.72], [3.54, 1.27, 28.45], [3.54, 4.34, 28.45], [1.16, 5.61, 29.16], [1.18, 2.81, 28.92], [0.5, 1.42, 41.3], [3.67, 1.42, 38.85], [4.44, 2.82, 36.44], [0.43, 1.38, 34.08], [3.56, 1.41, 31.36], [0.5, 4.23, 41.3], [3.67, 4.22, 38.85], [4.44, 0.02, 36.44], [0.43, 4.26, 34.07], [3.56, 4.2, 31.38], [2.88, 2.82, 41.3], [1.29, 2.82, 38.85], [2.06, 4.23, 36.44], [2.86, 2.82, 34.04], [1.17, 2.8, 31.91], [2.88, 0.01, 41.3], [1.29, 0.01, 38.85], [2.06, 1.42, 36.44], [2.81, 0.02, 33.83], [1.17, 5.61, 31.44]], "relaxed_positions_A": [[3.57, 2.81, 6.71], [3.57, 0.0, 6.7], [1.19, 4.34, 7.43], [1.19, 1.27, 7.43], [2.38, 0.0, 8.11], [0.01, 0.0, 8.11], [3.58, 1.26, 8.84], [3.58, 4.36, 8.84], [1.2, 0.0, 9.58], [1.19, 2.81, 9.82], [3.57, 5.62, 11.42], [3.57, 2.81, 11.6], [1.19, 1.56, 12.32], [1.19, 4.06, 12.32], [2.38, 2.81, 13.04], [0.0, 2.81, 13.04], [3.57, 4.06, 13.76], [3.57, 1.56, 13.76], [1.19, 2.81, 14.48], [1.19, 0.0, 14.66], [3.57, 2.81, 16.28], [3.57, 5.62, 16.46], [1.19, 4.37, 17.18], [1.19, 1.25, 17.18], [2.38, 5.62, 17.9], [0.0, 5.62, 17.9], [3.57, 1.25, 18.62], [3.57, 4.37, 18.62], [1.19, 5.62, 19.34], [1.19, 2.81, 19.52], [3.57, 5.62, 21.14], [3.57, 2.81, 21.32], [1.19, 1.56, 22.04], [1.19, 4.06, 22.04], [2.38, 2.81, 22.76], [0.0, 2.81, 22.76], [3.57, 4.06, 23.48], [3.57, 1.56, 23.48], [1.19, 2.81, 24.21], [1.19, 5.62, 24.4], [3.57, 2.81, 25.96], [3.55, 5.62, 26.19], [1.17, 4.38, 26.9], [1.17, 1.24, 26.9], [2.37, 5.62, 27.65], [4.73, 5.62, 27.65], [3.55, 1.26, 28.35], [3.55, 4.36, 28.35], [1.17, 5.62, 29.09], [1.19, 2.81, 28.97], [0.49, 1.41, 41.46], [3.66, 1.41, 39.01], [4.43, 2.81, 36.6], [0.4, 1.37, 34.21], [3.57, 1.41, 31.69], [0.49, 4.21, 41.46], [3.66, 4.21, 39.01], [4.43, 0.0, 36.6], [0.4, 4.25, 34.21], [3.57, 4.21, 31.69], [2.88, 2.81, 41.46], [1.28, 2.81, 39.01], [2.05, 4.22, 36.6], [2.82, 2.81, 34.23], [1.19, 2.81, 32.03], [2.88, 0.0, 41.46], [1.28, 0.0, 39.01], [2.05, 1.41, 36.6], [2.76, 0.0, 34.06], [1.19, 5.62, 31.47]], "largest_force_eV_per_A": 0.017}, "notes_on_the_results": {"known_limit": "Against measurements of liquid metals on crystals with a gap, this method's works of separation did worse than predicting no change. They are those of ideal, clean faces, and can be many times the measured ones, above all on diamond, SiC and nitrides. "}, "run_times": ["structure search with the learned potential PET-MAD and D3 (70 atoms): 139 s on 16 vCPUs (AMD EPYC).", "r²SCAN+rVV10 potentials and edges of a bulk crystal in our DFT code (10 atoms): 5 s on 16 vCPUs (AMD EPYC).", "HSE06 band edges of a bulk crystal in our DFT code (10 atoms): 9 s on 16 vCPUs (AMD EPYC).", "r²SCAN+rVV10 relaxation of a slab in our DFT code, 3 runs (20 to 70 atoms): 14 to 310 s each on 16 vCPUs (AMD EPYC, Intel Xeon).", "r²SCAN+rVV10 single point of a slab in our DFT code, 3 runs (20 to 70 atoms): 18 to 158 s each on 16 vCPUs (AMD EPYC)."]}